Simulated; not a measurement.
{"material": "I4/mmm Sm₂O₂Te(102) on Pm-3m SrTiO₃(100)", "family": "junctions of semiconductors and insulators", "design": {"substrate": "SrTiO3", "film": "Sm2O2Te", "fit": 1}, "method": "One abrupt interface between two stoichiometric slabs in vacuum, at 0 K, with the film strained to the substrate. Each crystal was relaxed beforehand in r²SCAN+rVV10 in VASP. The learned potential PET-MAD ranked its faces and endings, and with D3 chose the arrangement, and but for a ferromagnet set the film's thinning and inner displacements and each slab's far face, which DFT holds as they are. r²SCAN+rVV10 in our DFT code (PAW, 480 eV, dipole correction) relaxed up to 6 Å on each side of the interface, and the same atoms of each slab alone, for up to three pairs of endings. The values are those of the pair with the highest work of separation less what its two cuts cost in the potential. Band edges are those of the unstrained bulk crystals in HSE06, plus any spin–orbit shift from r²SCAN in VASP, lined up by the atoms' potentials in each slab's middle, and followed to the interface along any field there.", "check_against_measurements": {"summary": "The valence offsets were compared with published measurements on 103 pairs, whatever face was measured, and the conduction offsets on 40, many of them derived from measured gaps. They were 0.91 and 0.93 eV off (root mean square). Half of the valence offsets were within 0.38 eV, but 19 missed by over 1 eV, and the worst by 3.9 eV. Sorted afterwards, those with a face that is said to be made neutral by a partly filled plane, or with a warning of a field, did no better than predicting no change, and those with a gap of over 6 eV were about 1.2 eV off. The work and the dipole are unchecked. About a fifth of the library was added after this comparison: most of its magnets, ordered alloys and semimetals, every crystal of over 24 atoms, and those with Pr, Nd or a noble gas.", "properties": {"valence offset": {"bar": "missed, with a mean error in a change of 0.92 eV, against a bar of 0.35 and 1.76 for predicting no change", "least_change_taken_as_resolved": "0.95 eV"}, "conduction offset": {"bar": "missed, with a mean error in a change of 0.70 eV, against a bar of 0.35 and 1.42 for predicting no change", "least_change_taken_as_resolved": "0.95 eV"}}}, "known_limit": "Where our DFT code holds a lanthanide's 4f shell in the core, it uses pslibrary's PAW files with an added f projector. That projector was set by agreement with VASP, so a repeat in VASP isn't wholly independent. Where a line on other endings gives only their values, their warnings weren't printed. Such an ending may have a field, charge in its bands, next to no gap or rearranged atoms, as about half of those in a test of junctions did.", "warnings": ["The 4f electrons of Sm are held in the core, as for a trivalent atom.", "Nothing tests whether the two crystals would react, or whether this interface could be grown. Other faces, endings or oxygen contents can give very different values."], "caution": "Some of these results are doubtful; see the notes after them.", "substrate": {"formula": "SrTiO3", "space_group": "Pm-3m", "lattice_lengths_A": [3.902, 3.902, 3.902], "face": "(100)", "cells_in_the_ending": 1, "outer_planes_before_relaxing": "TiO₂, SrO at 2.0 Å", "hse06_gap_eV": 3.34, "spin_orbit_coupling_included": true, "bare_ionisation_energy_eV": 7.15, "bare_electron_affinity_eV": 3.82}, "film": {"formula": "Sm2O2Te", "space_group": "I4/mmm", "lattice_lengths_A": [3.991, 3.991, 12.676], "face": "(102)", "cells_in_the_ending": 1, "outer_planes_before_relaxing": "Sm, O₂Te at 0.6 Å, Sm at 1.2 Å, Sm at 1.7 Å", "hse06_gap_eV": 2.03, "spin_orbit_coupling_included": true, "bare_ionisation_energy_eV": 4.01, "bare_electron_affinity_eV": 1.98}, "fit": "1 cell of Sm₂O₂Te(102) on 4 of SrTiO₃(100), with [010] along [010], in 60.9 Å² and 155 atoms; the film is strained by +4.2% and −2.2% in the plane and −0.8% along its normal", "values": {"valence_offset_eV": 2.49, "conduction_offset_eV": 1.18, "work_of_separation_J_per_m2": 1.77, "shortest_distance_across_A": 1.88, "interface_dipole_eV": -0.65, "alignment": "staggered (type II), with the lower conduction edge in SrTiO₃ and the higher valence edge in Sm₂O₂Te"}, "standard_errors": {}, "definitions": {"valence_offset_eV": "The film's valence edge less the substrate's.", "conduction_offset_eV": "The film's conduction edge less the substrate's.", "work_of_separation_J_per_m2": "The energy to part the interface into two relaxed slabs, with the film still strained.", "shortest_distance_across_A": "The shortest distance between an atom of the substrate and one of the film.", "interface_dipole_eV": "How far joining raises the film's levels against the substrate's, from where a common vacuum level puts them."}, "search": ["the learned potential PET-MAD, with D3's dispersion, relaxed 32 placings of 2 pairs of endings, and has a work of separation of 1.84 J/m² for this one", "SrTiO₃ ends, before relaxing and in one cell of its face, in TiO₂, SrO at 2.0 Å", "Sm₂O₂Te ends, before relaxing and in one cell of its face, in Sm, O₂Te at 0.6 Å, Sm at 1.2 Å, Sm at 1.7 Å", "the potential has no spin, and was given Y in place of Sm"], "other_endings": ["in the same DFT with SrTiO₃ ending in SrO, TiO₂ at 2.0 Å, which ranks 0.78 J/m² behind: valence offset +1.74 eV, conduction offset +0.43 eV, dipole +1.15 eV and work of separation 1.00 J/m²"], "bonding": "shortest distance across 1.88 Å (O–Ti, the film's atom first); contacts within 1.17 times their covalent radii and 0.7 Å of both atoms' shortest: O–Ti 3.3 per nm² at 1.88–1.94 Å, Sm–O 9.9 per nm² at 2.32–2.79 Å, Te–Ti 1.6 per nm² at 2.79 Å", "structure": {"cell_A": [[3.902, 0.0, 0.0], [0.0, 15.608, 0.0], [0.0, 0.0, 50.4]], "symbols": "Sr O Ti O O Sr O Ti O O Sr O Ti O O Sr O Ti O O Sr O Ti O O Sr O Ti O O Sr O Ti O O Sr O Ti O O Sr O Ti O O Sr O Ti O O Sr O Ti O O Sr O Ti O O Sr O Ti O O Sr O Ti O O Sr O Ti O O Sr O Ti O O Sr O Ti O O Sr O Ti O O Sr O Ti O O Sr O Ti O O Sm O O Te Sm Sm O O Te Sm Sm O O Te Sm Sm O O Te Sm Sm O O Te Sm Sm O O Te Sm Sm O O Te Sm Sm O O Te Sm Sm O O Te Sm Sm O O Te Sm Sm O O Te Sm", "substrate_atoms": 100, "positions_from_the_learned_potential_A": [[0.0, 0.0, 7.25], [1.95, 1.95, 7.04], [1.95, 1.95, 8.94], [3.9, 1.95, 8.99], [1.95, 15.61, 8.99], [0.0, 0.0, 11.0], [1.95, 1.95, 10.96], [1.95, 1.95, 12.89], [0.0, 1.95, 12.89], [1.95, 0.0, 12.89], [0.0, 0.0, 14.84], [1.95, 1.95, 14.84], [1.95, 1.95, 16.79], [0.0, 1.95, 16.79], [1.95, 0.0, 16.79], [0.0, 0.0, 18.74], [1.95, 1.95, 18.74], [1.94, 1.95, 20.63], [0.01, 1.93, 20.66], [1.96, 15.56, 20.74], [3.88, 15.56, 22.64], [1.98, 1.94, 22.57], [1.91, 1.94, 24.4], [0.03, 2.07, 24.5], [1.97, 15.57, 24.39], [0.0, 3.9, 7.25], [1.95, 5.85, 7.04], [1.95, 5.85, 8.94], [3.9, 5.85, 8.99], [1.95, 3.9, 8.99], [0.0, 3.9, 11.0], [1.95, 5.85, 10.96], [1.95, 5.85, 12.89], [0.0, 5.85, 12.89], [1.95, 3.9, 12.89], [0.0, 3.9, 14.84], [1.95, 5.85, 14.84], [1.95, 5.85, 16.79], [0.0, 5.85, 16.79], [1.95, 3.9, 16.79], [0.0, 3.9, 18.74], [1.95, 5.85, 18.74], [1.93, 5.87, 20.69], [0.01, 5.87, 20.68], [1.96, 3.9, 20.69], [3.89, 3.97, 22.55], [1.96, 5.87, 22.63], [1.96, 6.05, 24.63], [0.02, 5.78, 24.51], [1.98, 3.85, 24.53], [0.0, 7.81, 7.25], [1.95, 9.75, 7.04], [1.95, 9.76, 8.94], [3.9, 9.75, 8.99], [1.95, 7.8, 8.99], [0.0, 7.8, 11.0], [1.95, 9.75, 10.96], [1.95, 9.76, 12.89], [0.0, 9.76, 12.89], [1.95, 7.8, 12.89], [0.0, 7.8, 14.84], [1.95, 9.76, 14.84], [1.95, 9.76, 16.79], [0.0, 9.76, 16.79], [1.95, 7.8, 16.79], [0.0, 7.8, 18.74], [1.95, 9.76, 18.74], [1.92, 9.77, 20.64], [0.01, 9.77, 20.71], [1.96, 7.84, 20.73], [3.88, 7.82, 22.64], [1.97, 9.96, 22.65], [1.84, 9.79, 24.49], [0.03, 9.72, 24.43], [1.98, 7.84, 24.54], [0.0, 11.71, 7.25], [1.95, 13.65, 7.04], [1.95, 13.66, 8.94], [3.9, 13.65, 8.99], [1.95, 11.7, 8.99], [0.0, 11.71, 11.0], [1.95, 13.66, 10.96], [1.95, 13.66, 12.89], [0.0, 13.66, 12.89], [1.95, 11.71, 12.89], [0.0, 11.71, 14.84], [1.95, 13.66, 14.84], [1.95, 13.66, 16.79], [0.0, 13.66, 16.79], [1.95, 11.71, 16.79], [0.0, 11.71, 18.74], [1.95, 13.66, 18.74], [1.93, 13.63, 20.68], [0.01, 13.65, 20.76], [1.97, 11.71, 20.62], [3.88, 11.71, 22.65], [1.96, 13.41, 22.78], [1.91, 13.73, 24.69], [0.03, 13.71, 24.81], [1.98, 11.5, 25.24], [0.04, 3.78, 43.36], [1.99, 10.32, 42.84], [1.99, 2.85, 43.07], [2.0, 6.36, 43.01], [0.03, 9.46, 42.26], [1.99, 12.31, 41.75], [0.04, 3.58, 41.26], [0.04, 11.37, 41.21], [0.04, 15.04, 41.44], [1.99, 2.67, 40.77], [0.04, 5.64, 40.35], [1.99, 12.42, 39.59], [1.99, 4.69, 39.71], [1.98, 8.53, 39.74], [0.04, 11.59, 38.95], [1.99, 14.53, 38.78], [0.04, 5.83, 38.17], [0.04, 13.64, 38.13], [0.04, 1.93, 38.15], [1.99, 5.0, 37.44], [0.04, 7.77, 37.18], [1.99, 14.74, 36.49], [1.99, 6.95, 36.46], [1.99, 10.85, 36.47], [0.04, 13.92, 35.77], [1.99, 1.07, 35.51], [0.04, 8.04, 34.82], [0.04, 0.25, 34.78], [0.04, 4.15, 34.8], [1.99, 7.22, 34.09], [0.04, 9.98, 33.83], [1.99, 1.35, 33.14], [1.99, 9.16, 33.11], [1.99, 13.06, 33.12], [0.04, 0.53, 32.42], [1.99, 3.29, 32.16], [0.04, 10.26, 31.47], [0.04, 2.47, 31.43], [0.04, 6.37, 31.45], [1.99, 9.4, 30.81], [0.04, 12.29, 30.49], [1.98, 3.69, 29.93], [1.99, 11.43, 29.85], [1.99, 15.21, 29.96], [0.03, 2.78, 29.32], [1.97, 5.64, 28.72], [0.04, 12.56, 28.17], [0.02, 4.68, 28.21], [0.14, 8.79, 28.11], [1.99, 11.64, 27.55], [0.03, 14.58, 27.3], [1.97, 5.49, 26.45], [1.98, 13.81, 26.67], [1.98, 1.71, 27.15], [0.01, 4.12, 26.03]], "relaxed_positions_A": [[0.0, 0.0, 7.25], [1.95, 1.95, 7.04], [1.95, 1.95, 8.94], [3.9, 1.95, 8.99], [1.95, 15.61, 8.99], [0.0, 0.0, 11.0], [1.95, 1.95, 10.96], [1.95, 1.95, 12.89], [0.0, 1.95, 12.89], [1.95, 0.0, 12.89], [0.0, 0.0, 14.84], [1.95, 1.95, 14.84], [1.95, 1.95, 16.79], [0.0, 1.95, 16.79], [1.95, 0.0, 16.79], [0.0, 0.0, 18.74], [1.95, 1.95, 18.74], [1.93, 1.94, 20.66], [0.01, 1.93, 20.66], [1.96, 15.57, 20.73], [3.88, 15.54, 22.69], [1.98, 1.94, 22.58], [1.91, 1.91, 24.43], [0.02, 2.05, 24.52], [1.96, 15.57, 24.43], [0.0, 3.9, 7.25], [1.95, 5.85, 7.04], [1.95, 5.85, 8.94], [3.9, 5.85, 8.99], [1.95, 3.9, 8.99], [0.0, 3.9, 11.0], [1.95, 5.85, 10.96], [1.95, 5.85, 12.89], [0.0, 5.85, 12.89], [1.95, 3.9, 12.89], [0.0, 3.9, 14.84], [1.95, 5.85, 14.84], [1.95, 5.85, 16.79], [0.0, 5.85, 16.79], [1.95, 3.9, 16.79], [0.0, 3.9, 18.74], [1.95, 5.85, 18.74], [1.94, 5.87, 20.72], [0.0, 5.87, 20.67], [1.96, 3.9, 20.68], [3.89, 3.96, 22.58], [1.96, 5.86, 22.62], [1.96, 6.07, 24.65], [0.01, 5.8, 24.48], [1.97, 3.85, 24.55], [0.0, 7.81, 7.25], [1.95, 9.75, 7.04], [1.95, 9.76, 8.94], [3.9, 9.75, 8.99], [1.95, 7.8, 8.99], [0.0, 7.8, 11.0], [1.95, 9.75, 10.96], [1.95, 9.76, 12.89], [0.0, 9.76, 12.89], [1.95, 7.8, 12.89], [0.0, 7.8, 14.84], [1.95, 9.76, 14.84], [1.95, 9.76, 16.79], [0.0, 9.76, 16.79], [1.95, 7.8, 16.79], [0.0, 7.8, 18.74], [1.95, 9.76, 18.74], [1.93, 9.78, 20.66], [0.01, 9.77, 20.7], [1.96, 7.84, 20.73], [3.89, 7.82, 22.66], [1.96, 9.95, 22.65], [1.85, 9.81, 24.49], [0.03, 9.75, 24.45], [1.98, 7.86, 24.49], [0.0, 11.71, 7.25], [1.95, 13.65, 7.04], [1.95, 13.66, 8.94], [3.9, 13.65, 8.99], [1.95, 11.7, 8.99], [0.0, 11.71, 11.0], [1.95, 13.66, 10.96], [1.95, 13.66, 12.89], [0.0, 13.66, 12.89], [1.95, 11.71, 12.89], [0.0, 11.71, 14.84], [1.95, 13.66, 14.84], [1.95, 13.66, 16.79], [0.0, 13.66, 16.79], [1.95, 11.71, 16.79], [0.0, 11.71, 18.74], [1.95, 13.66, 18.74], [1.93, 13.64, 20.72], [0.01, 13.65, 20.74], [1.96, 11.71, 20.61], [3.87, 11.74, 22.7], [1.96, 13.46, 22.73], [1.9, 13.67, 24.73], [0.02, 13.7, 24.75], [1.98, 11.6, 25.07], [0.03, 3.85, 43.62], [1.97, 10.4, 43.11], [1.98, 2.92, 43.33], [1.98, 6.44, 43.27], [0.02, 9.53, 42.52], [1.97, 12.38, 42.01], [0.03, 3.66, 41.52], [0.02, 11.44, 41.47], [0.03, 15.11, 41.71], [1.98, 2.74, 41.03], [0.03, 5.71, 40.61], [1.97, 12.49, 39.85], [1.98, 4.76, 39.97], [1.97, 8.6, 40.0], [0.02, 11.67, 39.21], [1.98, 14.6, 39.04], [0.02, 5.9, 38.43], [0.02, 13.72, 38.4], [0.03, 2.01, 38.41], [1.97, 5.08, 37.7], [0.02, 7.84, 37.44], [1.97, 14.81, 36.75], [1.97, 7.02, 36.72], [1.98, 10.92, 36.73], [0.02, 13.99, 36.03], [1.97, 1.14, 35.77], [0.02, 8.11, 35.08], [0.02, 0.32, 35.05], [0.03, 4.22, 35.06], [1.97, 7.29, 34.36], [0.02, 10.06, 34.09], [1.97, 1.42, 33.4], [1.97, 9.24, 33.37], [1.98, 13.13, 33.38], [0.02, 0.6, 32.68], [1.97, 3.36, 32.42], [0.02, 10.33, 31.73], [0.02, 2.54, 31.7], [0.03, 6.44, 31.71], [1.98, 9.37, 31.0], [0.03, 12.39, 30.72], [1.97, 3.79, 30.1], [1.98, 11.46, 30.0], [1.98, 15.25, 30.12], [0.02, 2.81, 29.48], [1.97, 5.82, 28.83], [0.03, 12.59, 28.29], [0.02, 4.75, 28.3], [0.04, 8.79, 28.25], [1.98, 11.57, 27.7], [0.02, 14.65, 27.37], [1.96, 5.56, 26.46], [1.97, 13.79, 26.67], [1.98, 1.74, 27.22], [0.01, 4.13, 26.08]], "largest_force_eV_per_A": 0.065}, "notes_on_the_results": {"warnings": ["The slab of SrTiO₃ carries a field, by which its levels are put 0.13 eV lower at the interface than in its middle. The values are less sure for that.", "The slab of Sm₂O₂Te carries a field, by which its levels are put 0.21 eV higher at the interface than in its middle. The values are less sure for that.", "In the slab of Sm₂O₂Te, the elements' potentials have shifted from the bulk's by amounts that differ by 0.62 eV, and their mean places its edges."]}, "run_times": ["structure search with the learned potential PET-MAD and D3 (155 atoms): 421 s on 16 vCPUs (AMD EPYC).", "r²SCAN+rVV10 potentials and edges of a bulk crystal in our DFT code, 2 runs (5 atoms): 4 to 14 s each on 16 vCPUs (AMD EPYC, Intel Xeon).", "HSE06 band edges of a bulk crystal in our DFT code (5 atoms): 5 s on 16 vCPUs (Intel Xeon).", "HSE06 band edges of a bulk crystal in our DFT code (5 atoms): 119 s on 16 vCPUs (AMD EPYC).", "r²SCAN+rVV10 relaxation of a slab in our DFT code, 5 runs (55 to 155 atoms): 99 to 1,374 s each on 16 vCPUs (AMD EPYC, Intel Xeon).", "r²SCAN+rVV10 single point of a slab in our DFT code, 5 runs (55 to 155 atoms): 48 to 244 s each on 16 vCPUs (AMD EPYC, Intel Xeon)."]}